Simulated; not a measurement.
{"formula": "La2Au6Al3", "space_group": "R-3c", "property": "Bader charges", "method": {"name": "r²SCAN, with Bader's analysis of the density", "program": "our DFT code", "known_error": "In our tests on over 100 crystals, our DFT code's and VASP's mean charges of an element differed by 0.01 e in the median, and by about 0.3 e at most, in perchlorates, where our DFT code's match a calculation with all the electrons."}, "notes": ["A Bader charge is not an oxidation state: in a salt it's usually smaller, and in an alloy it also counts how the atoms share the space.", "Our own script averages the atoms' charges, and gives any maximum of the density on a bond between two like atoms of a non-metal or metalloid to those atoms.", "Electrons between the atoms, as in an electride, count as an atom's unless the density has a maximum there.", "The values leave out spin–orbit coupling."], "values": {"mean_charges_e": {"La": 1.7, "Au": -1.36, "Al": 1.59}, "mean_basin_volumes_Å3": {"La": 21.4, "Au": 25.6, "Al": 8.6}}, "structure": {"cell": {"a": 8.443, "c": 21.639}, "sites": [["La", "12c", 0, 0, 0.0911], ["Au", "36f", 0.0158, 0.3692, 0.3488], ["Al", "18e", 0.1907, 0, 0.25]], "relaxed_in": "r²SCAN", "starting_structure": "a guess, made by putting other elements into another crystal's structure, and relaxing or resizing it with learned potentials"}, "ground_state": {"method": "r²SCAN", "program": "our DFT code", "energy_above_hull_meV_per_atom": 0, "magnetic_order": "none"}, "run_times": {"this_property": ["Our DFT code, r²SCAN single point with Bader charges (22 atoms, 6×6×6 k-mesh): 45 s on 16 vCPUs (Intel Xeon)."]}}